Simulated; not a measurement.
{"material": "amorphous As₅₀Te₅₀", "family": "chalcogenide glasses", "design": {"Ge": 0, "As": 50, "Sb": 0, "Si": 0, "Ga": 0, "chalcogens": {"Te": 100}}, "nominal_atomic_percent": {"As": 50, "Te": 50.0}, "method": "One small cell of this glass, which a learned potential quenched from the melt. r²SCAN-D3 in the DFT code relaxed the atoms without spin, in a cell whose volume the potential had set, and HSE06 was run on the result. A gap lies between a cell's highest filled and lowest empty levels at Γ. The gap without tail states leaves about four orbitals per hundred atoms out of each band. The formation energy is from the elements' crystals, with no correction. The quench is many orders of magnitude faster than any real melt's, and the glass has no hydrogen or pores, so a deposited film may be denser or lighter. This composition may crystallise or unmix when it is really melted. In tests r²SCAN-D3 lowered the potential's resting cells by 20 to 75 meV/atom, so the potential's structures are approximate.", "check_against_measurements": "None of these values has been checked against measurements.", "atoms_in_the_cell": {"As": 40, "Te": 40}, "shows_crystalline_order": false, "formation_energy_ev_per_atom": 0.108, "r2scan_gap_ev": 0.765, "r2scan_gap_without_tail_states_ev": 1.063, "hse06_gap_ev": 1.079, "hse06_gap_without_tail_states_ev": 1.403, "relaxation": {"converged": true, "steps": 20, "energy_change_ev": -2.207, "largest_force_left_ev_per_angstrom": 0.048}, "structure_from_the_learned_potential": {"cubic_cell_side_angstrom": 13.614, "positions_angstrom": {"As": [[11.379, 11.714, 4.937], [10.97, 10.979, 2.56], [11.574, 8.436, 13.326], [11.996, 13.608, 10.885], [8.818, 5.702, 6.106], [2.588, 0.611, 9.792], [6.108, 5.041, 10.146], [5.796, 9.931, 7.389], [9.865, 7.344, 1.203], [10.679, 13.087, 12.953], [0.418, 4.465, 8.999], [11.279, 7.414, 9.328], [11.408, 3.035, 0.96], [3.95, 8.667, 1.334], [3.614, 4.978, 1.727], [5.142, 12.656, 5.486], [6.906, 9.657, 3.567], [1.11, 6.6, 7.933], [0.482, 0.672, 8.473], [3.504, 2.517, 1.198], [2.438, 7.674, 3.213], [2.414, 3.815, 10.373], [3.424, 7.035, 8.798], [11.133, 2.998, 6.403], [12.238, 5.31, 1.852], [1.198, 11.646, 0.825], [6.816, 11.606, 8.923], [1.305, 0.478, 11.901], [10.884, 9.616, 8.207], [5.923, 2.427, 0.655], [11.037, 1.84, 4.175], [10.052, 8.223, 11.343], [10.756, 3.022, 12.191], [7.089, 11.105, 5.621], [9.078, 1.369, 12.927], [12.467, 11.151, 10.993], [4.108, 4.318, 4.088], [13.187, 10.44, 8.702], [10.126, 10.527, 10.394], [3.514, 1.927, 3.629]], "Te": [[7.915, 0.86, 10.632], [9.089, 5.01, 12.358], [8.656, 4.561, 9.583], [2.078, 11.998, 3.276], [5.879, 0.18, 7.761], [5.372, 2.059, 11.721], [3.008, 6.205, 11.286], [8.491, 3.139, 6.636], [5.96, 0.968, 3.849], [7.481, 8.336, 0.394], [6.018, 5.091, 0.686], [10.075, 8.666, 3.505], [13.343, 13.511, 4.547], [11.39, 5.474, 5.557], [7.845, 10.995, 13.367], [0.439, 3.613, 2.853], [7.641, 5.659, 3.731], [10.229, 0.203, 8.962], [2.825, 8.938, 5.518], [5.172, 11.235, 10.967], [2.035, 9.375, 13.342], [1.681, 5.199, 4.844], [3.167, 13.19, 13.529], [13.078, 6.249, 13.169], [12.41, 0.41, 1.065], [13.588, 9.223, 5.573], [1.468, 12.63, 6.701], [8.618, 12.203, 2.236], [6.414, 7.685, 10.508], [5.648, 7.516, 4.552], [0.144, 8.105, 9.98], [9.449, 13.565, 5.099], [2.821, 11.582, 9.451], [9.266, 3.085, 2.516], [13.533, 8.417, 2.893], [4.798, 10.933, 2.371], [1.019, 2.844, 7.029], [4.821, 5.013, 7.837], [7.692, 8.27, 8.13], [0.937, 3.042, 12.423]]}}, "structure_relaxed_by_dft": {"cubic_cell_side_angstrom": 13.614, "positions_angstrom": {"As": [[11.56, 11.823, 4.813], [11.164, 11.298, 2.364], [11.429, 8.581, 13.452], [12.029, 13.394, 10.587], [8.842, 5.968, 5.729], [2.392, 0.484, 9.784], [5.672, 5.091, 10.502], [5.836, 10.158, 7.421], [9.955, 7.378, 1.518], [10.504, 13.065, 12.577], [0.106, 4.36, 8.968], [10.911, 6.91, 9.841], [11.404, 3.218, 1.185], [4.34, 8.726, 1.432], [3.267, 4.981, 1.717], [5.436, 12.674, 5.423], [7.374, 9.599, 3.719], [0.935, 6.396, 7.805], [0.347, 0.448, 8.357], [3.402, 2.488, 1.232], [2.905, 7.729, 3.322], [2.08, 3.575, 10.235], [3.311, 6.778, 8.438], [11.094, 3.146, 6.591], [12.179, 5.514, 1.825], [1.45, 11.569, 0.904], [6.866, 11.803, 8.967], [1.127, 0.353, 11.925], [10.486, 8.881, 8.32], [5.788, 2.682, 0.4], [11.102, 1.977, 4.371], [9.76, 8.229, 11.604], [10.657, 3.331, 12.443], [7.411, 11.149, 5.752], [9.081, 1.446, 12.807], [12.28, 10.878, 10.742], [4.142, 4.468, 4.034], [12.79, 9.974, 8.475], [9.905, 10.347, 10.26], [3.698, 2.008, 3.661]], "Te": [[7.991, 1.219, 10.431], [8.818, 5.14, 12.675], [8.95, 4.984, 9.818], [2.67, 11.826, 3.218], [5.919, 0.315, 7.719], [5.182, 2.118, 11.566], [3.128, 5.921, 11.008], [8.494, 3.595, 6.873], [6.155, 1.026, 3.792], [7.522, 8.265, 0.815], [5.504, 5.322, 0.356], [10.054, 8.627, 3.933], [13.526, 13.557, 4.515], [11.413, 5.578, 5.525], [8.335, 10.729, 13.478], [0.304, 3.7, 2.889], [7.626, 5.491, 3.406], [10.237, 0.215, 8.756], [2.815, 8.972, 5.687], [5.203, 11.59, 10.982], [2.335, 9.289, 13.485], [1.716, 5.126, 4.848], [3.188, 13.196, 13.379], [12.855, 6.362, 13.028], [12.124, 13.456, 0.987], [0.014, 9.167, 5.255], [1.617, 12.664, 6.536], [8.726, 12.235, 2.288], [5.954, 7.899, 10.744], [5.956, 7.584, 4.674], [0.643, 8.183, 9.735], [9.561, 0.003, 5.14], [2.742, 11.461, 9.745], [9.255, 3.016, 2.693], [0.48, 8.566, 2.536], [5.136, 11.116, 2.154], [0.924, 2.733, 7.047], [4.869, 4.668, 7.936], [7.261, 8.168, 8.357], [0.826, 2.922, 12.439]]}}, "run_times": ["a learned potential's quench at 0.5 K/ps in LAMMPS, 4 melts to a run, 4 runs (400 atoms): 4,747 to 6,310 s each on 4 vCPUs (AMD EPYC).", "a learned potential's quench of 6 small cells in LAMMPS (80 atoms): 251 s on 4 vCPUs (AMD EPYC).", "r²SCAN-D3 relaxation, 6 runs (80 atoms): 173 to 575 s each on 16 vCPUs (AMD EPYC, Intel Xeon).", "r²SCAN-D3 single point, 6 runs (80 atoms): 10 to 38 s each on 16 vCPUs (AMD EPYC, Intel Xeon).", "HSE06 single point, 6 runs (80 atoms): 27 to 100 s each on 16 vCPUs (AMD EPYC, Intel Xeon)."]}